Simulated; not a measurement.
{"material": "amorphous Si₁₈S₈₂", "family": "chalcogenide glasses", "design": {"Ge": 0, "As": 0, "Sb": 0, "Si": 18, "Ga": 0, "chalcogens": {"S": 100}}, "nominal_atomic_percent": {"Si": 18, "S": 82.0}, "method": "One small cell of this glass, which a learned potential quenched from the melt. r²SCAN-D3 in the DFT code relaxed the atoms without spin, in a cell whose volume the potential had set, and HSE06 was run on the result. A gap lies between a cell's highest filled and lowest empty levels at Γ. The gap without tail states leaves about four orbitals per hundred atoms out of each band. The formation energy is from the elements' crystals, with no correction. The quench is many orders of magnitude faster than any real melt's, and the glass has no hydrogen or pores, so a deposited film may be denser or lighter. This composition may crystallise or unmix when it is really melted. In tests r²SCAN-D3 lowered the potential's resting cells by 20 to 75 meV/atom, so the potential's structures are approximate.", "check_against_measurements": "None of these values has been checked against measurements.", "atoms_in_the_cell": {"S": 65, "Si": 14}, "shows_crystalline_order": false, "formation_energy_ev_per_atom": -0.314, "r2scan_gap_ev": 2.487, "r2scan_gap_without_tail_states_ev": 2.712, "hse06_gap_ev": 3.294, "hse06_gap_without_tail_states_ev": 3.518, "relaxation": {"converged": true, "steps": 23, "energy_change_ev": -2.503, "largest_force_left_ev_per_angstrom": 0.049}, "structure_from_the_learned_potential": {"cubic_cell_side_angstrom": 13.3, "positions_angstrom": {"S": [[2.84, 2.014, 1.927], [8.455, 11.629, 11.475], [5.312, 3.478, 0.329], [9.565, 2.853, 3.873], [12.837, 6.45, 12.168], [2.645, 7.943, 12.363], [10.211, 12.135, 12.496], [11.817, 0.345, 9.179], [2.132, 3.344, 5.345], [13.047, 10.204, 10.005], [8.153, 2.889, 11.326], [8.285, 11.104, 1.972], [8.5, 11.935, 6.015], [11.027, 6.589, 11.229], [6.924, 11.002, 6.946], [3.94, 6.87, 0.272], [4.361, 9.207, 9.902], [4.257, 5.506, 3.35], [12.078, 3.611, 9.211], [11.839, 10.57, 1.821], [8.341, 12.976, 9.929], [12.607, 7.424, 0.688], [11.52, 4.007, 1.152], [7.35, 6.834, 9.995], [5.924, 5.369, 10.251], [3.688, 9.846, 2.222], [8.448, 4.256, 8.035], [4.073, 9.833, 6.0], [1.047, 5.464, 2.715], [2.32, 8.489, 3.001], [1.911, 6.781, 5.789], [10.756, 6.232, 3.375], [7.641, 1.124, 1.57], [3.179, 7.609, 10.425], [6.682, 7.924, 2.217], [0.915, 13.269, 12.476], [8.037, 4.624, 1.642], [6.006, 2.772, 4.03], [13.084, 0.983, 6.269], [11.339, 7.482, 9.419], [2.06, 0.122, 9.407], [7.578, 5.855, 4.958], [5.339, 11.392, 5.667], [13.282, 10.234, 12.054], [11.299, 0.983, 7.315], [1.662, 11.355, 12.446], [9.619, 10.34, 5.318], [5.937, 9.754, 12.946], [3.814, 12.314, 9.342], [3.021, 10.455, 8.996], [4.193, 0.444, 1.724], [0.748, 3.368, 8.621], [2.164, 1.043, 11.226], [5.138, 4.769, 6.784], [11.471, 12.043, 3.228], [11.494, 11.09, 5.037], [3.25, 3.263, 0.379], [9.362, 8.779, 13.285], [7.184, 7.478, 8.032], [5.759, 0.197, 12.164], [5.083, 8.171, 5.298], [5.931, 2.032, 9.138], [12.461, 4.552, 5.674], [11.14, 9.505, 9.757], [11.688, 2.002, 10.401]], "Si": [[3.434, 7.208, 4.341], [9.98, 10.664, 0.763], [1.033, 5.088, 4.815], [12.334, 5.763, 2.026], [5.763, 1.408, 0.624], [7.577, 9.383, 0.95], [0.399, 3.021, 6.525], [5.739, 4.79, 4.728], [7.106, 5.584, 7.028], [7.024, 1.166, 10.763], [9.972, 4.448, 2.524], [7.132, 3.711, 9.639], [4.975, 8.538, 1.099], [7.738, 2.87, 2.79]]}}, "structure_relaxed_by_dft": {"cubic_cell_side_angstrom": 13.3, "positions_angstrom": {"S": [[2.81, 2.433, 1.727], [8.496, 11.596, 10.701], [5.381, 3.544, 0.319], [9.494, 2.845, 4.315], [12.716, 5.742, 12.226], [2.36, 7.422, 12.709], [10.114, 12.317, 11.857], [11.801, 0.261, 9.084], [2.47, 3.359, 5.277], [12.79, 9.613, 9.695], [8.411, 2.795, 11.47], [8.081, 11.341, 1.441], [8.099, 13.066, 5.506], [10.945, 5.764, 11.148], [6.414, 12.468, 6.342], [4.062, 6.661, 0.316], [3.901, 8.035, 9.716], [4.517, 5.873, 3.618], [13.009, 3.396, 9.548], [11.615, 11.236, 1.353], [7.825, 13.17, 9.582], [12.371, 6.962, 0.561], [11.42, 3.685, 1.497], [7.732, 7.072, 10.342], [6.302, 5.699, 10.895], [3.715, 9.813, 1.924], [8.36, 4.363, 8.363], [3.911, 10.629, 5.575], [1.061, 5.257, 2.733], [2.38, 8.58, 2.92], [1.898, 6.89, 5.743], [10.936, 6.144, 3.615], [7.544, 1.275, 1.988], [2.471, 6.952, 10.717], [6.815, 8.029, 1.853], [0.816, 12.487, 12.494], [8.039, 4.747, 2.104], [5.935, 3.007, 4.503], [0.074, 1.035, 6.248], [11.397, 6.633, 9.353], [2.688, 12.861, 9.751], [7.646, 6.084, 5.377], [5.07, 11.986, 4.705], [12.829, 9.515, 11.844], [11.598, 1.223, 7.385], [1.175, 10.389, 12.52], [9.197, 11.26, 5.046], [5.778, 9.734, 12.573], [4.052, 11.398, 9.317], [3.127, 9.646, 8.692], [3.983, 0.695, 1.761], [1.6, 3.291, 8.612], [2.614, 13.123, 11.81], [5.088, 5.17, 7.149], [11.059, 12.778, 2.639], [10.997, 12.026, 4.561], [3.35, 3.205, 13.236], [9.352, 9.051, 12.822], [7.23, 7.718, 8.436], [6.068, 0.148, 12.481], [4.912, 8.766, 5.453], [5.639, 2.483, 9.774], [12.795, 4.508, 6.006], [11.024, 8.686, 9.411], [12.672, 1.742, 10.555]], "Si": [[3.476, 7.563, 4.45], [9.795, 11.027, 0.231], [1.212, 5.054, 4.863], [12.324, 5.499, 2.128], [5.77, 1.494, 0.821], [7.516, 9.515, 0.505], [0.864, 2.978, 6.63], [5.78, 5.057, 5.138], [7.12, 5.828, 7.423], [6.968, 1.298, 10.954], [9.979, 4.367, 2.911], [7.199, 3.905, 10.1], [5.002, 8.5, 0.821], [7.641, 2.991, 3.247]]}}, "run_times": ["a learned potential's quench at 0.5 K/ps in LAMMPS, 4 melts to a run, 4 runs (400 atoms): 5,530 to 6,713 s each on 4 vCPUs (AMD EPYC).", "a learned potential's quench of 6 small cells in LAMMPS (79 atoms): 239 s on 4 vCPUs (AMD EPYC).", "r²SCAN-D3 relaxation, 6 runs (78 to 82 atoms): 132 to 233 s each on 16 vCPUs (AMD EPYC).", "r²SCAN-D3 single point, 6 runs (78 to 82 atoms): 6 to 12 s each on 16 vCPUs (AMD EPYC).", "HSE06 single point, 6 runs (78 to 82 atoms): 14 to 61 s each on 16 vCPUs (AMD EPYC, Intel Xeon)."]}